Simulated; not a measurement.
{"property": "cleavage with guests", "host": "Mo", "host_structure": "bcc", "plane": "(1 0 0)", "guest": "B between sites", "coverage": "2.52 per nm², which is 1 in 4 of the plane's own cells", "series": ["The cleavage of bcc Mo on (1 0 0), with guests between sites, 1 in 4 cells", "The cleavage of bcc Mo on (1 0 0), with B between sites"], "definition": "The guests lie in an ordered sheet at the cut. The work of separation is the energy to part the crystal at a cut, per unit area, and so is the sum of the two new faces' energies. The rigid one moves the two sides apart with no atom relaxed, and the traction is its slope with the opening. The relaxed work's change for each guest is the guest's energy on the new face less that in the crystal, which is the segregation energy in Rice and Wang's theory of embrittlement. A negative one weakens the crystal. The number of guests is fixed, as in a fast fracture, and every cell is neutral. The relaxed work takes them from their lowest form in the crystal to their lowest on a face, and the rigid one parts the crystal as it has relaxed around them. The rigid values are those of one cut. The cut one layer further along, or one that leaves the guests on the other half, can be weaker. Other defects of the same atoms in the crystal, such as a guest on a host atom's site, with that atom pushed out, weren't searched, and may be lower. The z axis is the plane's normal, so a slab's upper face is (1 0 0).", "method": "r²SCAN in VASP 6.6.1 (a patched build), on 40 sites that are 15.8 Å thick, in a cell of 6.30 × 6.30 Å, with about 12.5 Å of vacuum once they're apart. The learned potential PET-MAD ranked the plane's cuts, of which r²SCAN's lowest was taken, and searched the clean faces for a reconstruction in this cell. It then relaxed the guest from a grid over the faces and from just under them, and from the crystal's empty spheres near the cut, in 147 relaxations. r²SCAN relaxed the lowest forms, and every value and structure here is DFT's. In the crystal the plane's lattice and the cell's lean were held, and its height relaxed on the coarser mesh, so the traction at no opening isn't quite zero. The guest was given no moment of its own in its relaxations. In the guest's relaxations, the host's own atoms were given moments only on a face whose clean form has some. Proposed forms in which a layer peels off, or a whole dense plane of a clean face slides onto other sites, were left out, since in a metastable crystal they begin another phase. The slab's middle, with 8 of its atoms, was held as in the crystal. The rest was relaxed on 18 k-points, and the energy is on 49 k-points, with Methfessel–Paxton smearing of 0.16 eV and, where its faces differ, a dipole correction. A relaxation had that only if the slab has a gap and its two vacuum levels differ by over 1 eV. The closed cell has the same points in the plane, and its cut was opened by lengthening its third vector, with fewer points along that as it opens, which can move the curve's tail by up to 3% of the work. All values are from plane waves to 600 eV and the PAW datasets Mo_sv_GW and B_GW. Stresses were corrected for the basis's Pulay stress. Moments, parallel on each face, were tried on any d elements among the atoms that lose bonds. A magnetic state is given if it's over 4 meV lower, so where moments are just setting in, a traction can be too high by a few per cent of the peak. PBEsol, RPBE and r²SCAN+rVV10 repeated the key energies, and the traction at r²SCAN's peak, as single points on its structures, strained to their own lattices, but for r²SCAN+rVV10, which is on r²SCAN's. The other functionals had the starting moments of r²SCAN's magnetic states, and tried no others. Bader's charges are from critic2. Neighbours are listed out to 3.33 Å, or to 1.22 times the nearest one's distance if that is more, and gaps are those on the k-mesh. There is no spin–orbit coupling, zero-point motion or temperature.", "known_errors": "Values of this sort haven't been checked against measurements. In a few tests, a finer k-mesh, a thicker slab or single points in a second code, our DFT code, moved a guest's change in the relaxed work by about 0.01 eV, or under 1% of its cell's work. A harder search of 9 random cases moved none by over 0.01 eV. Those forms are included, but a face, or a guest on a site, may have a lower one too. The changes in the rigid work and the traction depend far more on the guest's form, and on how it lies to the cut: with N in AlN, two equally low forms give the first as 0.0 and −1.0 eV. ", "doubts": ["Some of these results are doubtful; see the notes after them."], "change_in_the_relaxed_work_eV_per_guest": {"r2SCAN": -2.79, "PBEsol": -2.81, "RPBE": -2.57, "r2SCAN+rVV10": -2.85}, "agreement_on_that_change": "The methods agree on the sign. They span 0.28 eV, or 10% of their mean size.", "change_in_the_relaxed_work_percent": {"r2SCAN": -16.5, "PBEsol": -16.2, "RPBE": -17.1, "r2SCAN+rVV10": -15.4}, "change_in_the_rigid_work_eV_per_guest": {"r2SCAN": -1.7, "PBEsol": -1.55, "RPBE": -1.46, "r2SCAN+rVV10": -1.74}, "change_in_the_peak_traction_percent": {"r2SCAN": -6.1, "PBEsol": -4.4, "RPBE": -4.9, "r2SCAN+rVV10": -6.0}, "agreement_on_the_traction's_change": "The methods agree on the sign. They span 1.7 percentage points, or 32% of their mean size.", "relaxed_work_of_separation_J_per_m2": {"with_guests": {"r2SCAN": 5.68, "PBEsol": 5.93, "RPBE": 4.94, "r2SCAN+rVV10": 6.33}, "clean": {"r2SCAN": 6.81, "PBEsol": 7.08, "RPBE": 5.96, "r2SCAN+rVV10": 7.48}}, "peak_traction_GPa": {"with_guests": {"r2SCAN": 40.2, "PBEsol": 40.3, "RPBE": 35.3, "r2SCAN+rVV10": 41.9}, "clean": {"r2SCAN": 42.9, "PBEsol": 42.2, "RPBE": 37.1, "r2SCAN+rVV10": 44.6}}, "cut": {"bonds_broken_in_the_cell": "16 Mo–Mo of 2.73 Å, 8 Mo–Mo of 3.15 Å", "outermost_atoms": "4 Mo on both faces", "gap_between_its_atomic_planes_ang": 1.58}, "perfect_crystal_r2SCAN": {"space_group": "Im-3m (229)", "conventional_cell_to_which_the_indices_refer": {"a_ang": 3.151}, "atoms": [{"element": "Mo", "neighbours_ang": "8 Mo at 2.729, 6 Mo at 3.151", "bader_charge_e": 0.0}]}, "guest_in_the_crystal_r2SCAN": {"distance_from_the_cut's_middle_ang": 0.83, "neighbours_ang": "2 Mo at 1.998, 4 Mo at 2.216", "bader_charge_e": -1.06, "expansion_along_the_normal_on_the_coarser_mesh_ang": 0.26, "that_on_the_finer_mesh_estimated_from_its_remaining_stress_ang": 0.22, "starts_on_the_coarser_mesh": [{"start": "one of the search's", "ended": "as the one given"}, {"start": "a shake of the best", "energy_eV": 0.0}], "structure": {"cell_ang": [[6.303, 0.0, 0.0], [0.0, 6.303, 0.0], [0.0, 0.0, 16.012]], "atoms_ang": ["Mo 1.554 -1.572 0.850", "Mo 3.104 -3.173 2.466", "Mo 4.705 -4.723 4.047", "Mo 6.284 -6.296 5.628", "Mo 7.857 -7.875 7.206", "Mo 9.429 -9.454 8.784", "Mo 11.008 -11.026 10.365", "Mo 12.609 -12.576 11.946", "Mo 14.159 -14.178 13.562", "Mo 15.744 -15.745 15.212", "Mo 1.554 1.579 0.808", "Mo 3.104 0.029 2.466", "Mo 4.705 -1.572 4.101", "Mo 6.284 -3.151 5.628", "Mo 7.857 -4.723 7.206", "Mo 9.429 -6.296 8.784", "Mo 11.008 -7.875 10.311", "Mo 12.609 -9.476 11.946", "Mo 14.159 -11.026 13.603", "Mo 15.744 -12.611 15.212", "Mo 4.705 -1.572 1.198", "Mo 6.307 -3.173 2.466", "Mo 7.857 -4.723 4.029", "Mo 9.429 -6.296 5.628", "Mo 11.008 -7.875 7.206", "Mo 12.587 -9.454 8.784", "Mo 14.159 -11.026 10.382", "Mo 15.709 -12.576 11.946", "Mo 17.311 -14.178 13.214", "Mo 18.878 -15.745 15.212", "Mo 4.705 1.579 0.850", "Mo 6.307 0.029 2.466", "Mo 7.857 -1.572 4.047", "Mo 9.429 -3.151 5.628", "Mo 11.008 -4.723 7.206", "Mo 12.587 -6.296 8.784", "Mo 14.159 -7.875 10.365", "Mo 15.709 -9.476 11.946", "Mo 17.311 -11.026 13.562", "Mo 18.878 -12.611 15.212", "B 4.705 -7.875 15.212"]}}, "guest_on_a_face_r2SCAN": {"face": "upper", "height_over_the_host's_outermost_atom_ang": 0.69, "neighbours_ang": "5 Mo at 2.251", "bader_charge_e": -0.92, "work_function_eV": {"upper_face": 4.35, "lower_face": 3.98}, "starts_on_the_coarser_mesh": [{"start": "one of the search's", "ended": "as the one given"}, {"start": "a shake of the best", "energy_eV": 0.0}], "structure": {"cell_ang": [[6.303, 0.0, 0.0], [0.0, 6.303, 0.0], [0.0, 0.0, 26.7]], "atoms_ang": ["Mo 1.745 -1.407 6.373", "Mo 3.140 -3.162 7.800", "Mo 4.728 -4.726 9.411", "Mo 6.302 -6.304 10.965", "Mo 7.879 -7.879 12.553", "Mo 9.454 -9.454 14.128", "Mo 11.029 -11.031 15.705", "Mo 12.584 -12.585 17.272", "Mo 14.182 -14.181 18.761", "Mo 15.696 -15.698 20.331", "Mo 1.401 1.404 6.371", "Mo 3.160 0.009 7.799", "Mo 4.722 -1.581 9.408", "Mo 6.302 -3.152 10.962", "Mo 7.879 -4.727 12.553", "Mo 9.454 -6.303 14.128", "Mo 11.031 -7.878 15.730", "Mo 12.585 -9.475 17.271", "Mo 14.183 -11.032 18.936", "Mo 15.698 -12.665 20.331", "Mo 4.555 -1.750 6.371", "Mo 6.313 -3.142 7.800", "Mo 7.874 -4.733 9.408", "Mo 9.453 -6.304 10.963", "Mo 11.030 -7.879 12.553", "Mo 12.606 -9.454 14.128", "Mo 14.182 -11.029 15.730", "Mo 15.780 -12.583 17.271", "Mo 17.331 -14.180 18.936", "Mo 18.972 -15.694 20.329", "Mo 4.899 1.747 6.370", "Mo 6.292 -0.011 7.800", "Mo 7.878 -1.576 9.413", "Mo 9.453 -3.152 10.965", "Mo 11.030 -4.727 12.553", "Mo 12.606 -6.303 14.128", "Mo 14.180 -7.880 15.701", "Mo 15.778 -9.476 17.272", "Mo 17.336 -11.027 18.887", "Mo 18.968 -12.667 20.331", "B 1.578 4.729 21.018"]}}, "clean_slab_r2SCAN": {"work_function_eV": 3.97, "largest_move_from_the_crystal's_sites_ang": 0.27, "gain_over_the_plane's_own_cell_by_reconstructing_J_per_m2": 0.15}, "rigid_opening_with_guests_r2SCAN": {"columns": ["opening_ang", "energy_J_per_m2", "traction_GPa", "largest_moment_muB"], "rows": ["0 | 0.0 | 0.4 | –", "0.25 | 0.445 | 30.7 | –", "0.45 | 1.157 | 38.9 | –", "0.59 | 1.714 | 40.2 | –", "0.65 | 1.956 | 40.1 | –", "0.9 | 2.921 | 36.5 | –", "1.4 | 4.481 | 25.6 | 0.5", "2.2 | 5.889 | 11.2 | 0.78", "apart | 6.888 | – | 0.78"]}, "rigid_opening_clean_r2SCAN": {"columns": ["opening_ang", "energy_J_per_m2", "traction_GPa", "largest_moment_muB"], "rows": ["0 | 0.0 | -0.46 | –", "0.25 | 0.418 | 31.0 | –", "0.45 | 1.153 | 40.9 | –", "0.65 | 2.0 | 42.9 | –", "0.9 | 3.052 | 40.6 | –", "1.4 | 4.792 | 29.3 | –", "2.2 | 6.391 | 12.4 | 0.62", "apart | 7.573 | – | 0.74"]}, "notes_on_the_results": {"doubts": ["From either of two starts, a single point for PBEsol's value kept under half the moments of the state that it repeats, so it may be another magnetic state's.", "From either of two starts, a single point for RPBE's value kept under half the moments of the state that it repeats, so it may be another magnetic state's.", "r²SCAN gave the host's atoms at the faces moments of up to 0.78 μB, though the crystal isn't a magnet. It tends to overstate metals' magnetism."]}, "run_times": ["r²SCAN relaxation of the crystal, in VASP (1 atoms): 178 s on 16 vCPUs (AMD EPYC).", "a search of cuts and their faces on the learned potential PET-MAD (10 atoms): 68 s on 16 vCPUs (Intel Xeon).", "r²SCAN relaxation of a slab, in VASP (10 atoms): 504 s on 16 vCPUs (AMD EPYC).", "r²SCAN trial of moments, in VASP (10 atoms): 2,384 s on 16 vCPUs (AMD EPYC).", "r²SCAN relaxation of a slab, from a shake, in VASP (10 atoms): 1,091 s on 16 vCPUs (AMD EPYC).", "a search of faces in a wider cell on the learned potential PET-MAD (40 atoms): 252 s on 16 vCPUs (Intel Xeon).", "r²SCAN relaxation of a slab, in VASP, 3 runs (40 to 41 atoms): 1,081 to 4,734 s each on 32 vCPUs (AMD EPYC).", "r²SCAN trial of moments, in VASP (40 atoms): 6,161 s on 32 vCPUs (AMD EPYC).", "r²SCAN relaxation of a slab, from a shake, in VASP, 2 runs (40 to 41 atoms): 6,433 to 8,285 s each on 32 vCPUs (AMD EPYC).", "a search of a guest's sites on the learned potential PET-MAD (40 atoms): 49 s on 16 vCPUs (AMD EPYC).", "r²SCAN single point of the closed cell, in VASP, 3 runs (40 to 41 atoms): 1,000 to 1,833 s each on 32 vCPUs (AMD EPYC).", "r²SCAN single point of a slab, in VASP, 4 runs (40 to 41 atoms): 3,551 to 7,647 s each on 32 vCPUs (AMD EPYC, Intel Xeon).", "r²SCAN single point of a partly opened cut, in VASP, 13 runs (40 to 41 atoms): 1,356 to 13,691 s each on 32 vCPUs (AMD EPYC, Intel Xeon).", "PBEsol relaxation of the crystal, in VASP (1 atoms): 78 s on 16 vCPUs (AMD EPYC).", "PBEsol single point of the closed cell, in VASP, 2 runs (40 to 41 atoms): 855 to 1,068 s each on 32 vCPUs (AMD EPYC, Intel Xeon).", "PBEsol single point of a slab, in VASP, 6 runs (40 to 41 atoms): 1,520 to 5,449 s each on 32 vCPUs (AMD EPYC, Intel Xeon).", "PBEsol single point of a partly opened cut, in VASP, 2 runs (40 to 41 atoms): 871 to 907 s each on 32 vCPUs (AMD EPYC, Intel Xeon).", "RPBE relaxation of the crystal, in VASP (1 atoms): 36 s on 16 vCPUs (AMD EPYC).", "RPBE single point of the closed cell, in VASP, 2 runs (40 to 41 atoms): 942 to 1,006 s each on 32 vCPUs (Intel Xeon).", "RPBE single point of a slab, in VASP, 6 runs (40 to 41 atoms): 1,734 to 5,705 s each on 32 vCPUs (AMD EPYC, Intel Xeon).", "RPBE single point of a partly opened cut, in VASP, 2 runs (40 to 41 atoms): 847 to 1,283 s each on 32 vCPUs (AMD EPYC, Intel Xeon).", "r²SCAN+rVV10 single point of the closed cell, in VASP, 2 runs (40 to 41 atoms): 1,224 to 1,447 s each on 32 vCPUs (AMD EPYC).", "r²SCAN+rVV10 single point of a slab, in VASP, 4 runs (40 to 41 atoms): 1,966 to 3,805 s each on 32 vCPUs (AMD EPYC).", "r²SCAN+rVV10 single point of a partly opened cut, in VASP, 2 runs (40 to 41 atoms): 1,623 to 1,669 s each on 32 vCPUs (AMD EPYC).", "a search of a guest's sites under the faces on the learned potential PET-MAD, 2 runs (40 atoms): 46 to 47 s each on 16 vCPUs (Intel Xeon).", "a search of a guest's sites in the crystal on the learned potential PET-MAD (40 atoms): 144 s on 16 vCPUs (AMD EPYC).", "r²SCAN relaxation of the crystal with its guest, in VASP (41 atoms): 7,466 s on 32 vCPUs (AMD EPYC).", "r²SCAN relaxation of the crystal with its guest, from a shake, in VASP (41 atoms): 5,573 s on 32 vCPUs (AMD EPYC)."]}